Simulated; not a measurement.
{"property": "migration barrier, by several methods", "host": "GaP", "host_structure": "zinc-blende", "defect": "interstitial Ge", "charge": 2, "unpaired_electrons": 0, "definition": "The highest point of the lowest path that was found on which the guest can travel without end in at least one direction, counted from the defect's lowest form (a form is a relaxed local minimum), at a fixed charge and spin. As for diffusion in equilibrium, the path needn't pass through that form, though a guest that starts there has to get out of it first. The guest may take a host atom's site while that atom stays beside it (within 3.3 Å for the lowest form, unless the path has a lower one, and about 4.7 Å on the way, or 0.3 Å more in the larger cell). It leaves out the energy to form the defect, and any trapping at others. That path is r²SCAN's, for travel in all three dimensions. A rough first look in r²SCAN tried the charges +4, +2 and 0. This one was taken as the lowest of those over part of the gap. It needn't be the stable one at a given Fermi level.", "in_every_method": "The structures are r²SCAN's, in fixed supercells on the host's r²SCAN lattice, and the other methods' values are at those. A method shares the doubts of those that it builds on. There is no zero-point, thermal or spin–orbit term, and the two functionals have no added dispersion term. The values are for supercells with no spin polarisation, and a state with opposite moments on two parts of the defect can be lower. A charged cell has a uniform background, and no correction, which would nearly cancel in a barrier.", "check_against_measurements": "The measured barriers were of guests and vacancies, mostly in silicon, all under 2.1 eV, and none of a halogen. RPA+ and CCSD(T) came no nearer than r²SCAN. The search can miss a lower form or path, which no later method would mend, and a measured barrier can include trapping or be along a harder direction.", "methods": [{"method": "r²SCAN", "program": "dft", "how": "Plane-wave PAW DFT, on the host's r²SCAN lattice, with the supercell fixed and all atoms free. Forms were relaxed from many starts and joined by climbing-image elastic bands, in r²SCAN at 420 eV, in 64 sites with 2×2×2 k-points. The search then went on from its low forms and hops in 216 sites with one mean-value k-point. In all it took 115 relaxations and 84 bands in r²SCAN. r²SCAN's barrier is from single points on the deciding structures, at 520 eV with 2×2×2 k-points. Those runs were made earlier, and aren't among the times below.", "known_error": "It missed 20 measured barriers in covalent semiconductors by 0.11 eV on average (at worst 0.75 too low).", "barrier_eV": 1.28}, {"method": "HSE06", "program": "dft", "how": "r²SCAN's value, plus the change from r²SCAN to HSE06 in self-consistent single points, in 64 sites at 520 eV with 2×2×2 k-points.", "known_error": "It missed 20 measured barriers in covalent semiconductors by 0.14 eV on average (at worst 0.76 too low).", "barrier_eV": 1.34}, {"method": "RPA+ on r²SCAN's orbitals", "program": "dft", "how": "r²SCAN's value, plus the change from r²SCAN to exact exchange with random-phase correlation and a local short-range correction, evaluated once on r²SCAN's orbitals. That is for the whole cell of 64 sites at 500 eV, without the cores' correlation, at the one k-point (½, ½, 0).", "known_error": "It missed 19 measured barriers in covalent semiconductors by 0.11 eV on average (at worst 0.78 too low). Another k-point moved its change by up to 0.24 eV in a test with a small gap, and by 0.03 or less in four others.", "barrier_eV": 1.19, "each_run_with_its_scf": ["21.1 minutes on 32 vCPUs, with 18 GiB", "54.1 minutes on 32 vCPUs, with 18 GiB"]}, {"method": "RPA+ on HSE06's orbitals", "program": "dft", "how": "HSE06's value, plus the change from HSE06 to exact exchange with random-phase correlation and a local short-range correction, evaluated once on HSE06's orbitals. That is for the whole cell of 64 sites at 500 eV, without the cores' correlation, at the one k-point (½, ½, 0).", "known_error": "It missed 20 measured barriers in covalent semiconductors by 0.11 eV on average (at worst 0.77 too low). Other k-points moved its change by up to 0.05 eV in five hops in Si and Ge.", "barrier_eV": 1.21, "each_run_with_its_scf": ["18.8 minutes on 32 vCPUs, with 24 GiB", "14.2 minutes on 32 vCPUs, with 24 GiB"]}, {"method": "CCSD(T) embedded in RPA+", "program": "dft", "how": "The value in RPA+ on HSE06's orbitals, plus the change when coupled cluster with singles, doubles and perturbative triples replaces it for 84 electrons on and around 1 Ge, 4 P and 4 Ga, in the same cell and at the same k-point. It keeps about 8 to 11 virtual natural orbitals for each occupied one, with an MP2 correction for more. The rest of the crystal stays in RPA+.", "known_error": "It missed 20 measured barriers in covalent semiconductors by 0.11 eV on average (at worst 0.73 too low). A larger region or more virtual orbitals moved it by up to 0.03 eV in five simple closed-shell hops.", "doubts": ["Some of these results are doubtful; see the notes after them."], "barrier_eV": 1.27, "each_run_with_its_scf_and_rpa": ["56.0 minutes on 60 vCPUs, with 52 GiB", "88.0 minutes on 60 vCPUs, with 51 GiB"], "notes_on_the_results": {"doubts": ["The region's orbitals weren't clearly set apart from the rest in both structures, so the two regions may not be alike."]}}], "warnings_in_those_runs": {"correlation_precision": "With these settings, the correlated method runs partly below double precision."}, "structures": {"about": "r²SCAN's places in the smaller cell, in Å, of the atoms near the change, at the minimum and then at the saddle, where like atoms are paired by nearness. The saddle needn't lie beside the minimum, so the arrows needn't show a single hop, and an atom's periodic image may be nearer to the guest than the place that is shown. A star marks CCSD(T)'s region.", "unit_cell_ang": [[5.451, 0.0, 0.0], [0.0, 5.451, 0.0], [0.0, 0.0, 5.451]], "supercell_ang": [[0.0, 0.0, 10.902], [10.902, 0.0, 0.0], [0.0, 10.902, 0.0]], "atoms": ["Ge* 0.00 0.00 0.00 → 1.21 0.25 1.49", "P* 1.40 1.41 1.39 → 2.01 2.06 0.71", "Ga* 0.00 0.00 2.87 → -0.42 -0.46 3.13", "Ga* 2.80 2.80 2.79 → 2.89 2.87 2.82", "Ga* 0.00 2.87 -0.01 → -0.10 2.87 -0.17", "P* -1.41 -1.40 1.39 → -1.50 -1.48 1.35", "P* 1.40 -1.40 -1.41 → 1.34 -1.36 -1.37", "P* -1.40 1.40 -1.41 → -1.38 1.34 -1.37", "Ga* 2.87 0.00 -0.01 → 3.04 -0.10 -0.32", "Ga 0.00 -2.87 -0.01 → -0.01 -2.76 0.01", "Ga -2.88 0.00 -0.01 → -2.76 0.00 0.00", "Ga 0.00 0.00 -2.88 → -0.01 0.01 -2.75", "P 4.10 4.10 1.35 → 4.17 4.17 1.35", "P 1.38 4.12 -1.40 → 1.36 4.17 -1.45", "P 4.11 1.39 -1.40 → 4.24 1.44 -1.52", "P 1.38 -1.39 4.11 → 1.36 -1.48 4.21", "P 4.11 -1.39 1.38 → 4.08 -1.36 1.37"]}, "run_times": ["r²SCAN single point, in the DFT code, 2 runs (65 atoms): 13 to 14 s each on 16 vCPUs (AMD EPYC).", "HSE06 single point, in the DFT code, 2 runs (65 atoms): 86 to 102 s each on 16 vCPUs (AMD EPYC).", "RPA+ single point on r²SCAN's orbitals, in the DFT code, 2 runs (65 atoms): 1,267 to 3,246 s each on 32 vCPUs (Intel Xeon).", "RPA+ single point on HSE06's orbitals, in the DFT code, 2 runs (65 atoms): 853 to 1,128 s each on 32 vCPUs (AMD EPYC).", "CCSD(T) within RPA+ single point on HSE06's orbitals, in the DFT code, 2 runs (65 atoms): 3,360 to 5,282 s each on 60 vCPUs (AMD EPYC, Intel Xeon)."]}